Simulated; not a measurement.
{"formula": "LaYZr2O7", "space_group": "Imma", "property": "lattice thermal conductivity", "of": {"temperature_K": 300}, "method": {"name": "harmonic phonons by finite displacements in r²SCAN", "program": "Our DFT code for the forces and phonopy 4.13 for the interpolation, with our own scripts for the force constants and sums", "known_error": "In our tests of r²SCAN, 11 of 136 crystals with a measured structure had an imaginary mode, and in 7 crystals whose lowest mode was at 20i to 73i cm⁻¹, VASP's lay within 9 cm⁻¹ of it."}, "notes": ["The remaining notes are on the crystal's structure and ground state.", "The gap in r²SCAN is typically 20 to 30% too narrow, by our tests."], "caution": "Some of these results are doubtful; see the notes after them.", "structure": {"cell": {"a": 7.535, "b": 7.528, "c": 10.673}, "sites": [["La", "4a", 0, 0, 0], ["Y", "4c", 0.25, 0.25, 0.25], ["Zr", "4b", 0, 0, 0.5], ["Zr", "4d", 0.25, 0.25, 0.75], ["O", "4e", 0, 0.25, 0.1372], ["O", "4e", 0, 0.25, 0.4155], ["O", "4e", 0, 0.25, 0.8347], ["O", "16j", 0.2088, 0.037, 0.627]], "relaxed_in": "r²SCAN", "starting_structure": "a guess, made by putting other elements into another crystal's structure, and relaxing or resizing it with learned potentials"}, "values": {"conductivity_W_per_m_K": null}, "ground_state": {"method": "r²SCAN", "program": "our DFT code", "energy_above_hull_meV_per_atom": 32, "magnetic_order": "none"}, "notes_on_the_results": {"notes": ["No conductivity was calculated, since the Boltzmann equation needs every phonon to be real.", "There are imaginary modes at 5 of the 5 wavevectors that were calculated. The lowest calculated mode is 72i cm⁻¹ at Γ. It has 86% of its kinetic energy on Y. Y moves furthest. So the crystal would distort at 0 K, unless zero-point motion prevents it. Heat can make such a structure stable, which harmonic phonons can't show."]}, "run_times": {"this_property": ["Our DFT code, r²SCAN single point (22 atoms, 4×4×4 k-mesh): 21 s on 4 vCPUs (AMD EPYC).", "Our DFT code, r²SCAN single point, 93 runs: from 11 s (22 atoms, 4×4×4 k-mesh) to 36 s (44 atoms, 32 k-points) on 16 vCPUs (AMD EPYC), summing to 33 min.", "Our DFT code, r²SCAN DFPT permittivity and Born charges with their ground state (22 atoms, 3×3×3 k-mesh, further k-points of its own for the field's response): 18 s on 16 vCPUs (AMD EPYC).", "phonopy, phonon spectrum and thermal properties from given force constants (22 atoms): 11 s on 4 vCPUs (AMD EPYC).", "phonopy, phonon density of states from given force constants (22 atoms): 6 s on 4 vCPUs (AMD EPYC).", "Together these used 9.0 vCPU-hours."]}}